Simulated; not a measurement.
{"formula": "La6Pt2Sn", "space_group": "Immm", "property": "orbital make-up of the electronic states", "method": {"name": "r²SCAN, with Löwdin's projections of the states", "program": "our DFT code", "known_error": "In our tests on 61 crystals, our DFT code and VASP agreed within 0.05 eV on a centre and 1 point on a share nine times in ten, but another choice of orbitals often changes a share by 10 to 60% of itself, and typically moves a centre by 0.1 eV, or by 0.3 for an early metal's d and 0.7 for a metal's p."}, "notes": ["Our DFT code projects the states on free atoms' orbitals, made orthogonal by Löwdin's method, and our own script averages over energy, so counts and shares are approximate.", "A shell's centre is the mean energy of the middle 80% of its filled states, over all its element's atoms, and its marks are the means around their 10% and 90% points. Its count includes its share of the bonds, so a formally empty shell has one too.", "Energies are from the Fermi level, and states are counted down to −12 eV, or −17 for La 5d, Sn 5s and Sn 5p. A shell may have gaps between its marks, so its centre is a mean and needn't be a level. Weight in a distant band can pull a mark far out, and the centre too.", "Densities of states are of both spins, and are converged to about 5%, except beside narrow peaks and in dips. Those at the Fermi level are averaged over about 0.1 eV, so beside a steep edge they take in its tail.", "The rest of the states lies in shells that aren't named, such as most elements' outer s, or in no orbital, as between the atoms. Most metals' empty p shells aren't projected on, so their neighbours' counts and shares take in part of that weight.", "The d shell of La is wide enough to take in part of the neighbours' states, so its weight in the filled states and at the Fermi level can be too high.", "The f shell of La is empty in the free atom, so its count is mixed in from other states, and its weight in the filled states and at the Fermi level depends much on the projection.", "These states are calculated without spin–orbit coupling, which would split Pt 5d and Sn 5p."], "caution": "The crystal's structure or ground state is in some doubt; see the notes after the results.", "structure": {"cell": {"a": 9.626, "b": 10.706, "c": 11.034}, "sites": [["La", "8l", 0, 0.2983, 0.2233], ["La", "8m", 0.1947, 0, 0.1706], ["La", "8n", 0.2939, 0.322, 0], ["Pt", "4g", 0, 0.1485, 0], ["Pt", "4i", 0, 0, 0.3675], ["Sn", "2b", 0, 0.5, 0.5], ["Sn", "2d", 0.5, 0, 0.5]], "relaxed_in": "r²SCAN", "starting_structure": "a guess, made by putting other elements into a known structure and scaling its cell"}, "values": {"filled_shells": {"La 5d": {"electrons_per_atom": 2.1, "centre_eV": -1.72, "lower_mark_eV": -4.3, "upper_mark_eV": -0.2}, "La 4f": {"electrons_per_atom": 0.1, "centre_eV": -1.76, "lower_mark_eV": -4.0, "upper_mark_eV": -0.2}, "Pt 5d": {"electrons_per_atom": 8.8, "centre_eV": -3.69, "lower_mark_eV": -4.3, "upper_mark_eV": -2.9}, "Sn 5s": {"electrons_per_atom": 1.4, "centre_eV": -7.26, "lower_mark_eV": -7.4, "upper_mark_eV": -5.9}, "Sn 5p": {"electrons_per_atom": 2.9, "centre_eV": -1.89, "lower_mark_eV": -2.9, "upper_mark_eV": -0.8}}, "states_at_the_fermi_level_per_eV_per_atom": 0.93, "mean_states_per_eV_per_atom_in_ranges_from_the_fermi_level": {"−1.5 to 0 eV": 0.76, "−0.3 to 0 eV": 0.97, "0 to 0.3 eV": 1.09, "0 to 1.5 eV": 1.56}, "shares_at_the_fermi_level_percent": {"La 5d": 70, "La 4f": 8, "Sn 5p": 4, "Pt 5d": 4, "the rest": 14}, "states_at_the_fermi_level_per_eV_per_atom_of_its_element": {"La 5d": 0.98, "La 4f": 0.11, "Pt 5d": 0.16, "Sn 5s": 0.029, "Sn 5p": 0.34}}, "ground_state": {"method": "r²SCAN", "program": "our DFT code", "energy_above_hull_meV_per_atom": 85, "magnetic_order": "none"}, "notes_on_the_results": {"notes": ["Within 1.5 eV of the Fermi level the density of states, per eV and atom and averaged over about 0.1 eV, is highest (2.34) at the upper end of that range. Within 1.5 eV of the Fermi level it is lowest (0.53) at the lower end of that range.", "The remaining notes are on the crystal's structure and ground state.", "Started from a learned potential's guess instead, DFT relaxes the crystal into another form, with space group Immm and 31.70 Å³ per atom, which is 3 meV per atom lower."]}, "run_times": {"this_property": ["Our DFT code, r²SCAN single point with density of states (18 atoms, 5×5×5 k-mesh, 9×9×9 k-mesh for the density of states): 56 s on 16 vCPUs (AMD EPYC)."]}}